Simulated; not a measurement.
{"title": "Diffusion of Ag through Mo₂C, as an interstitial", "series": ["Ag in conducting carbides, between the sites", "Guests in Mo₂C, between the sites"], "method": "Plane-wave PAW DFT in our DFT code, in a neutral periodic cell of the ideal crystal, of fixed size, at 0 K, with no zero-point energy or spin–orbit coupling. The learned potential PET-OMat-S 1.0 proposed starting structures, and gives none of the values. r²SCAN relaxed them with quicker settings: a 2×2×2 k-mesh, a smearing of 0.2 eV, coarser grids, larger cores for a host's late metals, and plane waves that fade out around 390 eV. r²SCAN's energies are single points at those structures, on a 6×6×5 mesh (interpolated from a coarser one) with that cutoff at 450 eV and a search for lower electronic and magnetic states, and are extrapolated from a smearing of 0.1 eV to none. PBEsol, RPBE and optB86b-vdW gave single points on the coarse mesh, with spin only where r²SCAN has moments and with those structures stretched to each one's own lattice, and take r²SCAN's correction for the mesh. HSE06 did likewise at r²SCAN's lattice, for r²SCAN's lowest form and highest saddle alone, though a hybrid on so coarse a mesh is unreliable in a conductor.", "search": "The potential found 15 forms and tried 82 paths between them. r²SCAN then made 20 relaxations, screened the saddles that could matter by single points, and made 12 climbing-image elastic bands, from bent starts. No saddle's vibrations were calculated. The search lets the guest push out a host atom that stays near, but adds no other defect to the ideal crystal. This is diffusion through the perfect lattice, while in a real film grain boundaries are often much faster.", "definitions": "The migration barrier is the highest saddle of the lowest path found on which the guest can travel without end, over the defect's lowest form. The highest saddle over the guest's own element is the solution energy plus the barrier. The guest comes from face-centred cubic Ag. The host's formation energy takes its carbon from diamond. A relaxation volume is by how much the defect would swell the crystal at a fixed shape (which the bulk modulus also assumes), and directions are on the conventional cell's three axes.", "known_errors": "Interstitials' barriers in compounds haven't been checked against measurements. In tests, a final mesh 1.6 times as dense moved 9 barriers by 0.01 eV on average (0.4% of their size, and 0.03 eV at most), and 21 vacancies' formation energies by 0.03 eV on average (1.4% of their size, and 0.13 eV at most). Cells of twice the size moved 14 barriers by 0.09 eV on average (3.0% of their size, and 0.39 eV at most), and 12 vacancies' formation energies by 0.07 eV on average (2.3% of their size, and 0.29 eV at most). VASP in our DFT code's place moved 7 barriers by 0.01 eV on average (0.3% of their size, and 0.02 eV at most), and 4 vacancies' formation energies by 0.01 eV on average (0.3% of their size, and 0.02 eV at most). The search can miss a lower path or form. Of 53 routes that a test searched again, twice as hard and with other potentials, 4 ended with a saddle or a resting form over 0.1 eV lower, and 2 with one that much higher, by up to 23% of the barrier. ", "host": {"name": "Mo₂C", "structure": "anti-α-PbO₂ type", "space_group": "Pbcn (60)", "r²SCAN lattice constants, Å": [4.725, 6.052, 5.209], "r²SCAN bulk modulus, GPa": 308, "supercell": "144 sites, at least 12.05 Å from their images", "formation energy, eV per atom": {"r²SCAN": -0.17, "PBEsol": -0.2, "RPBE": -0.18, "optB86b-vdW": -0.19}, "r²SCAN mean Bader charges, e": {"Mo": 0.8, "C": -1.61}, "r²SCAN chemical potentials, in eV from the pure elements'": {"Mo-rich": {"Mo": 0.0, "C": -0.51}, "C-rich": {"Mo": -0.25, "C": 0.0}}}, "values": {"migration barrier, eV": {"r²SCAN": 0.73, "PBEsol": 0.78, "RPBE": 0.69, "optB86b-vdW": 0.71, "HSE06": 0.73}, "solution energy, eV": {"r²SCAN": 6.92, "PBEsol": 6.85, "RPBE": 6.9, "optB86b-vdW": 6.7}, "highest saddle over the guest's own element, eV": {"r²SCAN": 7.65, "PBEsol": 7.62, "RPBE": 7.59, "optB86b-vdW": 7.41}, "directions": "That barrier is for travel along [0 0 1] or any equivalent.", "migration barrier in all three dimensions, eV": {"r²SCAN": 1.94, "PBEsol": 2.06, "RPBE": 1.91, "optB86b-vdW": 1.99}, "agreement": "r²SCAN, PBEsol, RPBE and optB86b-vdW put the migration barrier from 0.69 to 0.78 eV, a spread of 12% of r²SCAN's value."}, "rates": {"about": "Each is log₁₀ of a rate in s⁻¹, as ν exp(−E/kT) with that functional's energy. ν is 1.8 THz, the frequency in a sine-shaped well of the limiting hop's r²SCAN height, length and mass. That leaves out the entropy and the number of equivalent hops, which can add two or more decades, and an error of 0.1 eV is 0.75 decades at 400 °C.", "one interstitial's passages over the highest saddle": {"100 °C": {"r²SCAN": 2.4, "PBEsol": 1.8, "RPBE": 3.0, "optB86b-vdW": 2.7}, "400 °C": {"r²SCAN": 6.8, "PBEsol": 6.4, "RPBE": 7.1, "optB86b-vdW": 6.9}, "800 °C": {"r²SCAN": 8.8, "PBEsol": 8.6, "RPBE": 9.0, "optB86b-vdW": 8.9}}}, "the lowest form, in r²SCAN": {"form": "The guest lies off the sites, 2.06 Å from the nearest.", "guest's nearest atoms' distances, Å": {"C": [2.37, 2.37, 2.89, 2.97, 2.99], "Mo": [2.45, 2.46, 2.49, 2.49, 2.49, 2.5]}, "guest's Bader charge, e": -0.33, "guest's Bader volume, Å³": 14.0, "guest's moment, μB": 0.0, "relaxation volume, Å³": 18.8, "atoms around the guest (x y z from it, Å)": "C -2.36 0.11 -0.03; C 2.37 0.11 -0.01; Mo 1.43 0.01 1.99; Mo -1.41 0.02 -2.02; Mo -1.46 -1.72 1.05; Mo -1.38 1.87 0.89; Mo 1.46 -1.71 -1.08; Mo 1.38 1.86 -0.93; C 0.00 -2.89 -0.02; C -0.02 -1.43 2.60; C 0.03 -1.42 -2.63; C 0.00 3.18 -0.02"}, "the highest saddle, in r²SCAN": {"on a hop in which": "the guest moves 3.1 Å", "guest's nearest atoms' distances, Å": {"Mo": [2.36, 2.36, 2.67, 2.67, 2.71, 2.71], "C": [2.68, 2.69, 2.83, 2.84, 2.84, 2.85]}, "guest's Bader charge, e": -0.24, "guest's Bader volume, Å³": 14.6, "guest's moment, μB": 0.0, "relaxation volume, Å³": 18.8, "atoms around the guest (x y z from it, Å)": "Mo 1.80 1.35 -0.71; Mo -1.81 -1.35 0.71; Mo -1.21 0.76 -2.25; Mo 1.20 -0.77 2.25; C -0.04 2.32 -1.35; C 0.03 -2.32 1.36; Mo -1.29 2.35 0.38; Mo 1.28 -2.36 -0.38; C 2.40 -0.72 -1.31; C -2.41 0.71 1.31; C 2.40 0.75 1.31; C -2.42 -0.76 -1.31; Mo 1.20 -0.73 -2.99; Mo -1.21 0.72 2.99; Mo 1.24 2.28 2.19; Mo -1.25 -2.29 -2.19"}, "path": {"about": "Energies here are r²SCAN's with the quicker settings, over form A, which is the lowest with the final ones. These hops can be repeated without end, and each round advances the guest by 2.6 Å along [0 0 1] on average.", "forms": {"A": {"energy, eV": 0.0, "form": "The guest lies off the sites, 2.06 Å from the nearest."}}, "hops": [{"from": "A", "to": "A", "in which": "the guest moves 3.1 Å", "top, eV": 0.7}]}, "run_times": ["r²SCAN relaxation of the perfect supercell, in our DFT code (144 atoms): 133 s on 16 vCPUs (AMD EPYC).", "r²SCAN single points at the full cutoff, on the fine mesh with a search for lower electronic states, and on the coarse mesh, in our DFT code, 5 runs (144 to 145 atoms): 585 to 1,799 s each on 32 vCPUs (AMD EPYC, Intel Xeon).", "single points in PBEsol, RPBE, optB86b-vdW, in our DFT code, 2 runs (144 to 145 atoms): 395 to 1,221 s each on 8 vCPUs (AMD EPYC).", "relaxations of a reference crystal or molecule in each functional, in our DFT code, 8 runs (1 to 12 atoms): 5 to 66 s each on 8 vCPUs (AMD EPYC, Intel Xeon).", "a search for forms and paths with the learned potential PET-OMat-S 1.0, which only proposes structures (145 atoms): 1,166 s on 8 vCPUs (Intel Xeon).", "a stretch of the search for the lowest path, which is many r²SCAN relaxations and elastic bands, in our DFT code, 6 runs (145 atoms): 812 to 4,893 s each on 16 vCPUs (AMD EPYC, Intel Xeon).", "single points in HSE06, in our DFT code (145 atoms): 73 s on one H100."]}